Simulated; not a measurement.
{"property": "how strain changes a point defect's energies", "host": "α-Al2O3", "formula": "Al2O3", "defect": "an interstitial C", "symbol": "C_i", "method": "Plane-wave PAW DFT, in a supercell of 190 sites with one k-point away from Γ, Gaussian smearing of 0.01 eV and no symmetry, at 0 K and without vibrations, dispersion or spin–orbit coupling. Each charge starts from its own lowest site, structure and spin, which a search of many sites, rebonded shapes and random moves had found in r²SCAN and HSE06, without strain. HSE06 relaxed the atoms to 0.005 eV/Å without strain, and to 0.01 at each strain of the series. DD-r²SCAN and r²SCAN each moved the atoms again, without strain. Each method has its own lattice and elastic constants, and its cutoff's middle is 510 eV in HSE06, 570 eV in DD-r²SCAN and 570 eV in r²SCAN. DD-r²SCAN is a dielectric-dependent global hybrid on r²SCAN, whose 32.2% of exact exchange is the inverse of r²SCAN's optical permittivity. G₀W₀ gives only the slope of the host's gap, on r²SCAN's orbitals and lattice and among 4×4×4 k-points. Each relaxed cell was searched for lower electronic states, with an open shell's net spin held. A strained one starts from the unstrained structure and magnetic order, so another form may come lower under strain. Dipoles come from the stress less the perfect supercell's, averaged over the defect's own symmetry. Charged formation energies have Kumagai and Oba's correction, with r²SCAN's static permittivity and its slope in the strain. Their dipoles take the band edge's own slope, in place of the program's estimated offset.", "known_error": "Against measurements, and as a share of their mean size, HSE06 missed the volumes of 12 dopants in Si, Ge, GaAs and diamond by 20% on average, the pressure shifts of 16 levels in Si, Ge, GaAs and InP by 19%, and the traceless dipoles of 6 defects in Si and diamond by 26%, with every clear sign right. Most of those levels' shifts are largely the band's own. No other host was checked, and so no oxide or nitride.", "definitions": "Strain and stress are positive in tension. The conventional cell's a lies along x and its b in the plane of x and y, and tensors are listed as xx, yy, zz, yz, xz and xy. The elastic dipole is minus the formation energy's slope in the strain, with the atoms' chemical potentials fixed. The relaxation volume is that energy's slope in the pressure, where 1 Å³ is 6.24 meV/GPa. It's the crystal's change of volume at a fixed number of sites. An atom's listed neighbours are only its nearest, and may leave out bonds that are over about a tenth longer. A charged defect's values depend on where its electrons go, and have the Fermi level tied to the valence band's top unless they name the conduction band. Where a strain splits either edge, dipoles and slopes take its mean, while the series takes the highest valence state and the lowest conduction one. Under biaxial strain the crystal is a film on the named plane with a free face, and under uniaxial stress a bar along the named direction with free sides, both by linear elasticity. Slopes are for the printed orientation under each equivalent plane or direction. The series takes at each sign the one that lowers the energy most, as if the defect could turn. Each charge is oriented and turned by itself, so the difference of two charges' printed slopes needn't be a level's. The values hold only for the printed form and its copies under the host's symmetry. Any form on an unlike site or along an unlike bond wasn't strained, though it can lie close in energy and have slopes of the other sign.", "notes": ["At the charge -1: The search had doubts of its own about this state, such as a rearranged host or a poor fit to a point charge.", "At the charge -2: The search had doubts of its own about this state, such as a rearranged host or a poor fit to a point charge.", "By the search it can also take the charge +2, +3 and +4, at which it wasn't strained.", "All the methods share a supercell and k-point that needn't have the host's symmetry. Where an unpaired electron has nearly equal orbitals to choose from, that can pick one or turn the dipole.", "The series has no value for the charge 0 at any strain, since its run didn't finish."], "host_crystal": {"space_group": "R-3c", "a_b_c_Å": {"HSE06": [4.753, 4.753, 12.98], "DD-r²SCAN": [4.719, 4.719, 12.89], "r²SCAN": [4.759, 4.759, 12.996]}, "volume_per_atom_Å3": {"HSE06": 8.46, "DD-r²SCAN": 8.29, "r²SCAN": 8.5}, "bulk_modulus_GPa": {"HSE06": 258, "DD-r²SCAN": 277, "r²SCAN": 255}, "elastic_constants_in_HSE06_GPa": {"C11": 500, "C12": 166, "C13": 121, "C14": 21, "C24": -21, "C33": 503, "C44": 150, "C56": 21, "C66": 167}, "band_gap_eV": {"HSE06": 8.17, "DD-r²SCAN": 10.51, "r²SCAN": 7.15}, "gap_under_pressure_meV_per_GPa": {"HSE06": 51.3, "DD-r²SCAN": 50.2, "r²SCAN": 49.6, "G₀W₀": 56.8}, "dipole_to_add_per_unit_charge_for_the_conduction_band_in_HSE06_eV": [17.6, 17.6, 5.3, 0.0, 0.0, 0.0]}, "states": [{"charge": 0, "net_spin_μB": 0, "structure_in_HSE06": {"point_group_within_0.1_Å": "1", "in_words": "One C has 1 O at 1.29 Å and 2 Al at 1.91 to 1.97 Å, and lies 0.45 Å from a site of O, which in the perfect crystal has 4 neighbours at a mean 1.91 Å. One O lies between the sites, with 1 C at 1.29 Å and 1 Al at 1.79 Å.", "nearest_atoms_Å": ["C -0.12 -0.54 -0.34", "O 0.12 0.54 0.34", "Al 0.82 1.46 -1.03", "Al 0.83 -1.76 0.78", "Al -1.63 -0.17 -1.54"]}, "Bader_charges_and_volumes_in_HSE06": "C -0.34 e and 9.3 Å³; O -1.41 e and 9.4 Å³; the perfect host's Al +2.59 e and 3.1 Å³; the perfect host's O -1.72 e and 12.0 Å³", "elastic_dipole_eV": {"HSE06": [14.6, 27.6, 15.0, -2.7, -1.1, 0.3], "DD-r²SCAN": [16.2, 28.4, 15.6, -2.9, -1.0, 0.6], "r²SCAN": [15.1, 27.1, 14.9, -3.1, -1.2, 0.6]}, "relaxation_volume_Å3": {"HSE06": 11.8, "DD-r²SCAN": 11.5, "r²SCAN": 11.9}, "slopes_of_the_formation_energy": {"meV_per_%_of_biaxial_strain": {"(0 0 1)": {"HSE06": -350, "DD-r²SCAN": -370, "r²SCAN": -352}}, "meV_per_%_of_strain_under_uniaxial_stress": {"[1 0 0]": {"HSE06": -43, "DD-r²SCAN": -57, "r²SCAN": -52}, "[0 1 0]": {"HSE06": -157, "DD-r²SCAN": -160, "r²SCAN": -151}, "[1 1 0]": {"HSE06": -168, "DD-r²SCAN": -175, "r²SCAN": -169}}}}, {"charge": -1, "net_spin_μB": 1, "structure_in_HSE06": {"point_group_within_0.04_Å": "1", "in_words": "One C has 1 O at 1.37 Å and 2 Al at 1.88 to 1.95 Å, and lies 0.22 Å from a site of O, which in the perfect crystal has 4 neighbours at a mean 1.91 Å. One O lies between the sites, with 1 C at 1.37 Å and 1 Al at 1.73 Å. The largest moments, in μB, are 0.42 on C and 0.24 on O.", "nearest_atoms_Å": ["O 0.37 -0.49 0.31", "C -0.37 0.49 -0.31", "Al 0.67 -1.25 -1.21", "Al -2.00 0.31 0.61", "Al 0.56 1.60 -1.62"]}, "Bader_charges_and_volumes_in_HSE06": "C -1.10 e and 11.0 Å³; O -1.37 e and 9.2 Å³", "elastic_dipole_eV": {"HSE06": [28.6, 25.1, 9.9, 6.7, -4.6, -5.1], "DD-r²SCAN": [30.3, 22.9, 10.3, 3.6, -1.2, -4.8], "r²SCAN": [28.7, 24.3, 9.4, 6.5, -4.4, -4.8]}, "relaxation_volume_Å3": {"HSE06": 12.9, "DD-r²SCAN": 12.1, "r²SCAN": 12.8}, "relaxation_volume_with_the_Fermi_level_at_the_conduction_band_Å3": {"HSE06": 4.7, "DD-r²SCAN": 4.0, "r²SCAN": 4.9}, "slopes_of_the_formation_energy": {"meV_per_%_of_biaxial_strain": {"(0 0 1)": {"HSE06": -489, "DD-r²SCAN": -482, "r²SCAN": -485}}, "meV_per_%_of_strain_under_uniaxial_stress": {"[1 0 0]": {"HSE06": -182, "DD-r²SCAN": -212, "r²SCAN": -188}, "[0 1 0]": {"HSE06": -216, "DD-r²SCAN": -201, "r²SCAN": -209}, "[1 1 0]": {"HSE06": -116, "DD-r²SCAN": -98, "r²SCAN": -116}}}}, {"charge": -2, "net_spin_μB": 0, "structure_in_HSE06": {"point_group_within_0.1_Å": "1", "in_words": "One C has 1 O at 1.50 Å and 4 Al at 1.88 to 1.99 Å, and lies on a site of O, which in the perfect crystal has 4 neighbours at a mean 1.91 Å. One O lies between the sites, with 1 C at 1.50 Å and 2 Al at 1.74 to 1.83 Å. The host's other largest moves are Al by 0.39 Å and O by 0.31 Å.", "nearest_atoms_Å": ["O 0.36 -0.55 0.36", "C -0.36 0.55 -0.36", "Al 0.43 -1.01 -1.32", "Al 0.38 -0.82 2.17", "Al -2.08 0.42 0.38", "Al 0.33 1.88 0.89", "Al 0.46 1.70 -1.73", "O 1.44 0.67 1.87"]}, "Bader_charges_and_volumes_in_HSE06": "C -1.80 e and 12.6 Å³; O -1.42 e and 8.8 Å³", "elastic_dipole_eV": {"HSE06": [37.2, 31.0, 6.5, 8.3, -4.7, -0.1], "DD-r²SCAN": [39.1, 32.3, 6.9, 8.7, -5.0, 0.0], "r²SCAN": [37.2, 30.7, 6.2, 8.2, -4.8, 0.0]}, "relaxation_volume_Å3": {"HSE06": 15.1, "DD-r²SCAN": 14.8, "r²SCAN": 15.1}, "relaxation_volume_with_the_Fermi_level_at_the_conduction_band_Å3": {"HSE06": -1.3, "DD-r²SCAN": -1.3, "r²SCAN": -0.8}, "slopes_of_the_formation_energy": {"meV_per_%_of_biaxial_strain": {"(0 0 1)": {"HSE06": -651, "DD-r²SCAN": -681, "r²SCAN": -651}}, "meV_per_%_of_strain_under_uniaxial_stress": {"[1 0 0]": {"HSE06": -253, "DD-r²SCAN": -268, "r²SCAN": -256}, "[0 1 0]": {"HSE06": -209, "DD-r²SCAN": -218, "r²SCAN": -208}, "[1 1 0]": {"HSE06": -222, "DD-r²SCAN": -235, "r²SCAN": -224}}}}], "levels": [{"transition": "(0/-1)", "above_the_valence_band_eV": {"HSE06": 4.9, "DD-r²SCAN": 5.98, "r²SCAN": 4.06}, "growth_of_its_distance_from_the_valence_band_meV_per_GPa": {"HSE06": 7, "DD-r²SCAN": 3, "r²SCAN": 6}, "growth_of_its_distance_from_the_conduction_band_meV_per_GPa": {"HSE06": 44, "DD-r²SCAN": 47, "r²SCAN": 44}}, {"transition": "(-1/-2)", "above_the_valence_band_eV": {"HSE06": 5.46, "DD-r²SCAN": 6.71, "r²SCAN": 4.71}, "growth_of_its_distance_from_the_valence_band_meV_per_GPa": {"HSE06": 13, "DD-r²SCAN": 17, "r²SCAN": 14}, "growth_of_its_distance_from_the_conduction_band_meV_per_GPa": {"HSE06": 38, "DD-r²SCAN": 33, "r²SCAN": 35}}], "agreement_of_the_methods": "Each of the defect's volumes and slopes has 3 methods. Of the 21 that aren't close to zero, they agree on every sign, and their range is a median 7% of the largest size. They agree on the order of the charges' volumes.", "series_in_HSE06": {"hydrostatic_pressure": {"volume_change_%": [-1.5, 0.0, 1.5], "pressure_GPa": [3.99, 0.0, -3.74], "band_gap_eV": [8.369, 8.17, 7.973], "charge_0": {"change_in_formation_energy_meV": [null, 0, null], "mean_distance_from_C_to_its_1_nearest_O_Å": [null, 1.293, null]}, "charge_-1": {"change_in_formation_energy_meV": [306, 0, -312], "mean_distance_from_C_to_its_1_nearest_O_Å": [1.378, 1.374, 1.368]}, "charge_-2": {"change_in_formation_energy_meV": [365, 0, -366], "mean_distance_from_C_to_its_1_nearest_O_Å": [1.494, 1.495, 1.495]}, "(0/-1)_above_the_valence_band_eV": [null, 4.897, null], "(-1/-2)_above_the_valence_band_eV": [5.517, 5.459, 5.405]}, "biaxial_strain_on_(0 0 1)": {"strain_%": [-2.0, -1.0, 0.0, 1.0, 2.0], "stress_GPa": [-13.01, -6.29, 0.0, 5.88, 11.37], "volume_change_per_unit_strain": 1.52, "band_gap_eV": [8.594, 8.408, 8.17, 7.843, 7.519], "rise_of_the_valence_top_beyond_its_mean_slope_meV": [222, 88, 0, -2, -6], "charge_0": {"change_in_formation_energy_meV": [null, null, 0, null, null], "mean_distance_from_C_to_its_1_nearest_O_Å": [null, null, 1.293, null, null]}, "charge_-1": {"change_in_formation_energy_meV": [709, 386, 0, -494, -1001], "mean_distance_from_C_to_its_1_nearest_O_Å": [1.368, 1.371, 1.374, 1.371, 1.37]}, "charge_-2": {"change_in_formation_energy_meV": [833, 470, 0, -648, -1295], "mean_distance_from_C_to_its_1_nearest_O_Å": [1.497, 1.494, 1.495, 1.495, 1.496]}, "(0/-1)_above_the_valence_band_eV": [null, null, 4.897, null, null], "(-1/-2)_above_the_valence_band_eV": [5.583, 5.543, 5.459, 5.305, 5.165]}, "uniaxial_stress_along_[1 0 0]_unless_another_is_named": {"strain_%": [-1.0, 0.0, 1.0], "stress_GPa": [-4.3, 0.0, 4.23], "volume_change_per_unit_strain": 0.53, "band_gap_eV": [8.242, 8.17, 8.053], "rise_of_the_valence_top_beyond_its_mean_slope_meV": [40, 0, 0], "charge_0": {"change_in_formation_energy_meV": [null, 0, null], "mean_distance_from_C_to_its_1_nearest_O_Å": [null, 1.293, null]}, "charge_-1": {"direction": ["[1 1 0]", null, "[0 1 0]"], "change_in_formation_energy_meV": [70, 0, -227], "mean_distance_from_C_to_its_1_nearest_O_Å": [1.385, 1.374, 1.367]}, "charge_-2": {"direction": ["[0 1 0]", null, "[1 0 0]"], "change_in_formation_energy_meV": [126, 0, -256], "mean_distance_from_C_to_its_1_nearest_O_Å": [1.495, 1.495, 1.495]}, "(0/-1)_above_the_valence_band_eV": [null, 4.897, null], "(-1/-2)_above_the_valence_band_eV": [5.515, 5.459, 5.43]}}, "run_times": ["HSE06 relaxation and search for lower states of the perfect supercell, in the DFT code (190 atoms): 35 s on one H200.", "HSE06 relaxation and search for lower states, in the DFT code, 3 runs (191 atoms): 1,939 to 6,468 s each on 8 vCPUs (AMD EPYC 9755).", "HSE06 relaxations and searches for lower states under strain of the perfect supercell, in the DFT code (190 atoms): 43 s on one H100.", "HSE06 relaxations and searches for lower states under strain of the perfect supercell, in the DFT code, 4 runs (190 atoms): 38 to 74 s each on one H200.", "HSE06 relaxations and searches for lower states under strain, in the DFT code, 2 runs (191 atoms): 8,767 to 11,031 s each on 8 vCPUs (Intel Xeon).", "DD-r²SCAN relaxation and search for lower states of the perfect supercell, in the DFT code (190 atoms): 36 s on one H200.", "DD-r²SCAN relaxation and search for lower states, in the DFT code, 3 runs (191 atoms): 35 to 123 s each on one H100.", "r²SCAN relaxation and search for lower states of the perfect supercell, in the DFT code (190 atoms): 118 s on 8 vCPUs (AMD EPYC).", "r²SCAN relaxation and search for lower states, in the DFT code, 3 runs (191 atoms): 150 to 641 s each on 8 vCPUs (Intel Xeon)."]}